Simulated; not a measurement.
{"material": "Fm-3m MgSe(100) on P6₃/mmc WS₂(0001)", "family": "junctions of semiconductors and insulators", "design": {"substrate": "WS2", "film": "MgSe", "fit": 1}, "method": "One abrupt interface between two stoichiometric slabs in vacuum, at 0 K, with the film strained to the substrate. Indices are on the axes of each space group's standard setting. Each crystal was relaxed beforehand in r²SCAN+rVV10 in VASP. The learned potential PET-MAD ranked its faces and endings, and with D3 chose the arrangement, and but for magnetic metals and some other magnets set the film's thinning and inner displacements and each slab's far face, which DFT holds as they are. r²SCAN+rVV10 in our DFT code (PAW, 480 eV, dipole correction) relaxed up to 6 Å on each side of the interface, and the same atoms of each slab alone, for up to three pairs of endings. The values are those of the pair with the highest work of separation less the cost of its two cuts, which is the potential's less what the bare slabs gain in DFT. Band edges are those of the unstrained bulk crystals in HSE06, plus any spin–orbit shift from r²SCAN in VASP, lined up by the atoms' potentials in each slab's middle, and followed to the interface along any field there.", "check_against_measurements": {"summary": "The valence offsets were compared with published measurements on 103 pairs, whatever face was measured, and the conduction offsets on 40, many of them derived from measured gaps. They were 0.91 and 0.93 eV off (root mean square). Half of the valence offsets were within 0.38 eV, but 19 missed by over 1 eV, and the worst by 3.9 eV. Sorted afterwards, those with a face that is said to be made neutral by a partly filled plane, or with a warning of a field, did no better than predicting no change, and those with a gap of over 6 eV were about 1.2 eV off. The work and the dipole are unchecked. About a fifth of the library was added after this comparison: most of its magnets, ordered alloys and semimetals, every crystal of over 24 atoms, and those with Pr, Nd or a noble gas.", "properties": {"valence offset": {"bar": "missed, with a mean error in a change of 0.92 eV, against a bar of 0.35 and 1.76 for predicting no change", "least_change_taken_as_resolved": "0.95 eV"}, "conduction offset": {"bar": "missed, with a mean error in a change of 0.70 eV, against a bar of 0.35 and 1.42 for predicting no change", "least_change_taken_as_resolved": "0.95 eV"}}}, "known_limit": "Our DFT code often warns that a k-mesh, which is shifted off Γ, lacks the crystal's symmetry. For 107 bulk crystals with that warning, the HSE06 gaps were within 0.1 eV of VASP's. Its effect on the slabs is untested.", "warnings": ["Nothing tests how far the two crystals would react in time, or whether this interface could be grown. Other faces, endings or oxygen contents can give very different values."], "substrate": {"formula": "WS2", "space_group": "P6_3/mmc", "lattice_lengths_A": [3.167, 3.167, 12.419], "face": "(0001)", "cells_in_the_ending": 1, "outer_planes_before_relaxing": "S, W at 1.6 Å", "on_the_relaxed_bare_face": "each element's outermost atom lies at a depth of 0.0 Å for S and 1.6 Å for W", "hse06_gap_eV": 1.5, "r2scan_rvv10_gap_without_spin_orbit_coupling_eV": 1.11, "spin_orbit_coupling_included": true, "bare_ionisation_energy_eV": 5.46, "bare_electron_affinity_eV": 3.95}, "film": {"formula": "MgSe", "space_group": "Fm-3m", "lattice_lengths_A": [5.451, 5.451, 5.451], "face": "(100)", "cells_in_the_ending": 1, "outer_planes_before_relaxing": "MgSe, MgSe at 2.7 Å", "on_the_relaxed_bare_face": "each element's outermost atom lies at a depth of 0.0 Å for Se and 0.2 Å for Mg", "note": "The lattice lengths are the unstrained crystal's, and the bare levels the strained film's.", "hse06_gap_eV": 2.54, "r2scan_rvv10_gap_without_spin_orbit_coupling_eV": 2.47, "spin_orbit_coupling_included": true, "bare_ionisation_energy_eV": 5.52, "bare_electron_affinity_eV": 2.98}, "fit": "3 cells of MgSe(100) on 5 of WS₂(0001), with [001] along [1-100], in 43.4 Å² and 102 atoms; the film is strained by +0.6% and −3.2% in the plane and +1.0% along its normal", "values": {"valence_offset_eV": -0.19, "conduction_offset_eV": 0.84, "work_of_separation_J_per_m2": 0.3, "shortest_distance_across_A": 3.49, "interface_dipole_eV": -0.13, "alignment": "straddling (type I), with the lower conduction edge in WS₂ and the higher valence edge in WS₂"}, "standard_errors": {}, "definitions": {"valence_offset_eV": "The film's valence edge less the substrate's.", "conduction_offset_eV": "The film's conduction edge less the substrate's.", "work_of_separation_J_per_m2": "The energy to part the interface into two relaxed slabs, with the film still strained.", "shortest_distance_across_A": "The shortest distance between an atom of the substrate and one of the film.", "interface_dipole_eV": "How far joining raises the film's levels against the substrate's, from where a common vacuum level puts them."}, "search": ["the learned potential PET-MAD, with D3's dispersion, relaxed 32 placings, and has a work of separation of 0.40 J/m² for this one", "WS₂ ends, before relaxing and in one cell of its face, in S, W at 1.6 Å", "MgSe ends, before relaxing and in one cell of its face, in MgSe, MgSe at 2.7 Å"], "other_endings": [], "bonding": "shortest distance across 3.49 Å (Se–S, the film's atom first); contacts within 1.17 times their covalent radii and 0.7 Å of both atoms' shortest: none", "structure": {"cell_A": [[0.0, 5.486, 0.0], [-7.919, -2.743, 0.0], [0.0, 0.0, 56.0]], "symbols": "S W S S W S S W S S W S S W S S W S S W S S W S S W S S W S S W S S W S S W S S W S S W S S W S S W S S W S S W S S W S Mg Se Mg Se Mg Se Mg Se Mg Se Mg Se Mg Se Mg Se Mg Se Mg Se Mg Se Mg Se Mg Se Mg Se Mg Se Mg Se Mg Se Mg Se Mg Se Mg Se Mg Se", "substrate_atoms": 60, "positions_from_the_learned_potential_A": [[-4.75, 0.91, 7.19], [-6.34, 1.83, 8.76], [-4.75, 0.91, 10.32], [-6.33, 1.83, 13.37], [-4.75, 0.91, 14.93], [-6.33, 1.83, 16.49], [-4.75, 0.91, 19.58], [-6.33, 1.83, 21.14], [-4.75, 0.91, 22.7], [-6.33, 1.82, 25.75], [-4.75, 0.91, 27.32], [-6.33, 1.82, 28.87], [-1.58, 0.91, 7.19], [-3.17, 1.83, 8.76], [-1.58, 0.91, 10.32], [-3.17, 1.83, 13.37], [-1.58, 0.91, 14.93], [-3.17, 1.83, 16.49], [-1.58, 0.91, 19.58], [-3.17, 1.83, 21.14], [-1.58, 0.91, 22.7], [-3.16, 1.83, 25.76], [-1.58, 0.92, 27.33], [-3.17, 1.84, 28.89], [-3.17, 3.66, 7.19], [-4.75, -0.92, 8.76], [-3.17, 3.66, 10.32], [-4.75, -0.91, 13.37], [-3.17, 3.66, 14.93], [-4.75, -0.91, 16.49], [-3.17, 3.66, 19.58], [-4.75, -0.91, 21.14], [-3.17, 3.66, 22.7], [-4.74, -0.92, 25.75], [-3.16, 3.66, 27.33], [-4.76, -0.92, 28.88], [-6.33, -1.83, 7.19], [-0.0, 1.83, 8.76], [-6.33, -1.83, 10.32], [-0.0, 1.83, 13.37], [-6.33, -1.83, 14.93], [-0.0, 1.83, 16.49], [-6.33, -1.83, 19.58], [-0.0, 1.83, 21.14], [-6.33, -1.83, 22.7], [-0.0, 1.82, 25.75], [-6.33, -1.84, 27.31], [-7.9, -0.92, 28.88], [-7.92, 0.91, 7.19], [-1.58, 4.57, 8.76], [-7.92, 0.91, 10.32], [-1.58, 4.57, 13.37], [-0.0, 3.66, 14.93], [-1.58, 4.57, 16.49], [-0.0, 3.66, 19.58], [-1.58, 4.57, 21.14], [-0.0, 3.66, 22.7], [-1.58, 4.58, 25.76], [-7.92, 0.91, 27.31], [-1.57, 4.58, 28.89], [-3.65, 2.8, 48.58], [-6.29, 2.8, 48.81], [-6.29, 2.81, 46.05], [-3.66, 2.8, 45.94], [-3.66, 2.8, 43.23], [-6.3, 2.8, 43.23], [-6.3, 2.8, 40.48], [-3.66, 2.8, 40.48], [-3.66, 2.8, 37.73], [-6.3, 2.8, 37.73], [-6.29, 2.81, 34.92], [-3.66, 2.8, 35.0], [-6.3, 0.07, 32.37], [-6.3, 2.81, 32.2], [-1.01, 0.06, 48.58], [-3.65, 0.06, 48.81], [-3.65, 0.06, 46.05], [-1.02, 0.06, 45.94], [-1.02, 0.06, 43.23], [-3.66, 0.06, 43.23], [-3.66, 0.06, 40.48], [-1.02, 0.06, 40.48], [-1.02, 0.06, 37.73], [-3.66, 0.06, 37.73], [-3.65, 0.06, 34.92], [-1.02, 0.06, 35.01], [-3.65, 2.78, 32.33], [-3.66, 0.05, 32.19], [-6.29, 0.06, 48.58], [-1.01, 2.8, 48.81], [-1.02, 2.81, 46.05], [-6.3, 0.06, 45.94], [-6.3, 0.06, 43.23], [-1.02, 2.8, 43.23], [-1.02, 2.8, 40.48], [-6.3, 0.06, 40.48], [-6.3, 0.06, 37.73], [-1.02, 2.8, 37.73], [-1.02, 2.8, 34.92], [-6.3, 0.06, 35.02], [-1.02, 0.05, 32.33], [-1.02, 2.79, 32.19]], "relaxed_positions_A": [[-4.75, 0.91, 7.19], [-6.34, 1.83, 8.76], [-4.75, 0.91, 10.32], [-6.33, 1.83, 13.37], [-4.75, 0.91, 14.93], [-6.33, 1.83, 16.49], [-4.75, 0.91, 19.58], [-6.33, 1.83, 21.14], [-4.75, 0.91, 22.7], [-6.35, 1.81, 25.75], [-4.76, 0.9, 27.32], [-6.35, 1.81, 28.87], [-1.58, 0.91, 7.19], [-3.17, 1.83, 8.76], [-1.58, 0.91, 10.32], [-3.17, 1.83, 13.37], [-1.58, 0.91, 14.93], [-3.17, 1.83, 16.49], [-1.58, 0.91, 19.58], [-3.17, 1.83, 21.14], [-1.58, 0.91, 22.7], [-3.18, 1.82, 25.76], [-1.59, 0.91, 27.32], [-3.18, 1.82, 28.89], [-3.17, 3.66, 7.19], [-4.75, -0.92, 8.76], [-3.17, 3.66, 10.32], [-4.75, -0.91, 13.37], [-3.17, 3.66, 14.93], [-4.75, -0.91, 16.49], [-3.17, 3.66, 19.58], [-4.75, -0.91, 21.14], [-3.17, 3.66, 22.7], [-4.76, -0.93, 25.75], [-3.18, 3.65, 27.32], [-4.77, -0.93, 28.88], [-6.33, -1.83, 7.19], [-0.0, 1.83, 8.76], [-6.33, -1.83, 10.32], [0.0, 1.83, 13.37], [-6.33, -1.83, 14.93], [0.0, 1.83, 16.49], [-6.33, -1.83, 19.58], [0.0, 1.83, 21.14], [-6.33, -1.83, 22.7], [-0.01, 1.82, 25.75], [-6.35, -1.84, 27.31], [-7.92, -0.93, 28.88], [-7.92, 0.91, 7.19], [-1.58, 4.57, 8.76], [-7.92, 0.91, 10.32], [-1.58, 4.57, 13.37], [0.0, 3.66, 14.93], [-1.58, 4.57, 16.49], [0.0, 3.66, 19.58], [-1.58, 4.57, 21.14], [0.0, 3.66, 22.7], [-1.6, 4.57, 25.76], [-7.93, 0.9, 27.32], [-1.59, 4.57, 28.89], [-3.65, 2.81, 48.63], [-6.29, 2.81, 48.85], [-6.3, 2.82, 46.1], [-3.66, 2.81, 45.99], [-3.66, 2.81, 43.28], [-6.3, 2.81, 43.28], [-6.3, 2.81, 40.53], [-3.66, 2.81, 40.53], [-3.66, 2.81, 37.77], [-6.3, 2.81, 37.77], [-6.3, 2.82, 34.97], [-3.66, 2.81, 35.04], [-6.3, 0.08, 32.43], [-6.3, 2.83, 32.21], [-1.01, 0.07, 48.63], [-3.65, 0.07, 48.85], [-3.66, 0.07, 46.1], [-1.02, 0.07, 45.99], [-1.02, 0.07, 43.28], [-3.66, 0.07, 43.28], [-3.66, 0.07, 40.53], [-1.02, 0.07, 40.53], [-1.02, 0.07, 37.77], [-3.66, 0.07, 37.77], [-3.66, 0.07, 34.96], [-1.02, 0.07, 35.04], [-3.66, 2.81, 32.41], [-3.66, 0.07, 32.19], [-6.29, 0.07, 48.63], [-1.01, 2.81, 48.85], [-1.02, 2.82, 46.1], [-6.3, 0.07, 45.99], [-6.3, 0.07, 43.28], [-1.02, 2.81, 43.28], [-1.02, 2.81, 40.53], [-6.3, 0.07, 40.53], [-6.3, 0.07, 37.77], [-1.02, 2.81, 37.77], [-1.02, 2.81, 34.96], [-6.3, 0.08, 35.05], [-1.02, 0.07, 32.41], [-1.02, 2.81, 32.19]], "largest_force_eV_per_A": 0.062}, "run_times": ["structure search with the learned potential PET-MAD and D3 (102 atoms): 103 s on 16 vCPUs (Intel Xeon).", "r²SCAN+rVV10 potentials and edges of a bulk crystal in our DFT code, 2 runs (2 to 6 atoms): 5 to 7 s each on 16 vCPUs (AMD EPYC).", "HSE06 band edges of a bulk crystal in our DFT code, 2 runs (2 to 6 atoms): 6 to 10 s each on 16 vCPUs (AMD EPYC).", "r²SCAN+rVV10 relaxation of a slab in our DFT code, 3 runs (42 to 102 atoms): 19 to 224 s each on 16 vCPUs (AMD EPYC, Intel Xeon).", "r²SCAN+rVV10 single point of a slab in our DFT code, 3 runs (42 to 102 atoms): 27 to 198 s each on 16 vCPUs (Intel Xeon)."]}